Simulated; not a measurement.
{"property": "nucleation of a metal on a surface: a small cluster, flat against heaped", "metal": "Cu", "atoms": 5, "substrate": "Ag(111)", "series": ["Cu clusters on Ag(111), by the number of atoms", "Clusters of 5 atoms on Ag(111), by the metal", "Clusters of 5 Cu atoms, by the substrate"], "slab": "The slab was cut from the bulk crystal, and its lowest 32 atoms are held. Its cell has 64 atoms.", "method": "Plane-wave PAW DFT, with a dipole correction, a 3×3 k-mesh and 0.15 eV of Gaussian smearing, from which the energies are extrapolated to none. r²SCAN+rVV10 (cutoff 450 eV) chose the structures. RPBE (420 eV) and PBEsol (420 eV) relaxed those again wherever they give a value, with no wider search. Each of these has its own lattice constant. In the DFT code each final energy had a search for lower electronic states with collinear spins, which doesn't try every magnetic order. There is no spin–orbit, zero-point or thermal term, and no vibrations were calculated. The free atom is in each method's lowest state, which needn't be the real atom's.", "search": "The learned potentials PET-MAD-S v1.6.0 and PET-OMat-S v1.0.0 (with D3) relaxed 200 random, grown and altered starts, and any that split or came within 4.3 Å of its periodic image was dropped. r²SCAN+rVV10 at 450 eV on a 2×2 k-mesh shifted off Γ began to relax 16 of their low structures, and went on with 7, of which 4 had the full settings. A potential also chose some of the relaxations' steps, but every structure here ends on DFT's own forces (at most 0.06 eV/Å, or 0.08 in the other relaxed methods).", "definitions": "A cluster is heaped if an atom sits on top of others, or stands over 1.2 Å above one and clearly further from the slab, so an upright one counts. Any other is called flat, and can be tilted, puckered or even three-dimensional. Either may be a saddle. One under which a bond of the slab has parted counts apart, as reacted. Reactions, alloying and defects weren't searched for. But for their difference, the energies are of the lower of flat and heaped, and a positive binding is a gain.", "known_errors": "This method missed our own marks against measurements. In r²SCAN+rVV10, dimers' binding on metals had a median error of 47% (0.09 eV; always guessing the measured median gives 34%), too strong in 6 of 14, with the right sign in 10 of 11 changes over 0.1 eV. Lone atoms' binding, nearly all on metals, had a median error of 26% (0.53 eV; always guessing the measured median gives 15%), too strong in 21 of 26, with the right sign in 48 of 62 changes over 0.1 eV. Whether the flat cluster of six is the lower gave the observed wetting in 50 of 59 pairs, and wrongly said 'wets' in 9 and 'does not wet' in 0, while guessing that metals alone are wetted gets 50. No nitride, silica or passivated face was among these. A search of twice the effort from another seed, on 25 random pairs of this sort, ended over 0.1 eV lower for 8 of 129 structures and as much higher for 1 (by at most 1.2 eV, or 11% of that one's binding against free atoms). It found 6 forms that the first hadn't, and missed 3. With a denser mesh (and a metal one layer thicker) or a wider sheet, the binding per atom of 12 clusters of four against free atoms moved by at most 0.09 eV (2%). Heaped less flat moved by at most 0.11 eV (10% of its mean size), but for one case whose new search missed the lowest heap, by 2.0 eV.", "energies_eV": {"heaped less flat, for the whole cluster (positive if flat is lower)": {"r²SCAN+rVV10": 0.3, "RPBE": 0.08, "PBEsol": 0.28}, "binding per atom, against lone adatoms": {"r²SCAN+rVV10": 0.47, "RPBE": 0.36, "PBEsol": 0.45}, "binding of the last atom, against a lone adatom": {"r²SCAN+rVV10": 0.71, "RPBE": 0.55, "PBEsol": 0.68}, "energy per atom over the bulk metal": {"r²SCAN+rVV10": 0.92, "RPBE": 0.73, "PBEsol": 0.87}, "binding per atom, against free atoms": {"r²SCAN+rVV10": 3.22, "RPBE": 2.3, "PBEsol": 3.2}, "binding against two clusters, of 3 and 2 atoms": {"r²SCAN+rVV10": 1.19, "RPBE": 0.92, "PBEsol": 1.11}}, "agreement_on_the_sign": {"heaped less flat, for the whole cluster (positive if flat is lower)": "all 3 methods agree", "binding per atom, against lone adatoms": "all 3 methods agree"}, "structures_in_r²SCAN+rVV10": {"surface_cell_ang": [[11.53, 0.0], [5.77, 9.99]], "flat": {"shape": "planar", "raised_atoms": 0, "distances_between_neighbours_ang": [2.43, 2.43, 2.43, 2.43, 2.45, 2.47, 2.47], "each_atom's_nearest_in_the_slab_ang": ["Ag 2.52, Ag 2.55, Ag 2.77", "Ag 2.56, Ag 2.65, Ag 2.68", "Ag 2.64, Ag 2.69, Ag 2.69", "Ag 2.52, Ag 2.55, Ag 2.77", "Ag 2.56, Ag 2.65, Ag 2.68"], "heights_over_the_clean_slab's_highest_atom_but_H_ang": [1.96, 1.95, 1.96, 1.96, 1.95], "largest_move_of_a_slab_atom_but_H_ang": 0.21, "bader_charge_e": 0.16, "atoms'_Hirshfeld_moments_muB": [0.0, 0.0, 0.0, 0.0, 0.0], "moment_of_the_cell_muB": 0.0, "work_function_eV": 4.32, "binding_within_the_cluster_lifted_off_and_frozen_eV": 9.01, "binding_of_that_frozen_cluster_to_the_slab_eV": 7.08, "distance_to_its_periodic_image_ang": 6.6, "atoms_from_its_middle_ang": ["Cu 2.47 -0.84 0.00", "Cu 1.23 1.26 -0.01", "Cu 0.00 -0.84 0.00", "Cu -2.47 -0.84 0.01", "Cu -1.23 1.26 -0.01"], "nearest_slab_atoms_ang": ["Ag 1.42 -1.94 -2.00", "Ag -1.42 -1.94 -2.00", "Ag -2.93 0.72 -1.96", "Ag 2.93 0.72 -1.96", "Ag 0.00 0.66 -2.17", "Ag -1.43 3.17 -1.87", "Ag 1.43 3.17 -1.87", "Ag 4.29 -1.81 -1.83", "Ag -4.30 -1.81 -1.84"]}, "heaped": {"shape": "three-dimensional", "raised_atoms": 1, "distances_between_neighbours_ang": [2.3, 2.3, 2.41, 2.41, 2.42, 2.42, 2.54, 2.55, 2.76], "each_atom's_nearest_in_the_slab_ang": ["Ag 2.60, Ag 2.60, Ag 2.94", "Ag 2.55, Ag 2.59, Ag 2.60", "Ag 2.55, Ag 2.59, Ag 2.60", "Ag 3.98", "Ag 2.58, Ag 2.73, Ag 2.73"], "heights_over_the_clean_slab's_highest_atom_but_H_ang": [2.07, 1.85, 1.85, 3.69, 2.07], "largest_move_of_a_slab_atom_but_H_ang": 0.21, "bader_charge_e": 0.16, "atoms'_Hirshfeld_moments_muB": [0.0, 0.0, 0.0, 0.0, 0.0], "moment_of_the_cell_muB": 0.0, "work_function_eV": 4.2, "binding_within_the_cluster_lifted_off_and_frozen_eV": 8.98, "binding_of_that_frozen_cluster_to_the_slab_eV": 6.82, "distance_to_its_periodic_image_ang": 8.4, "atoms_from_its_middle_ang": ["Cu 1.70 -0.98 -0.23", "Cu 0.69 1.19 -0.46", "Cu -0.69 -1.20 -0.46", "Cu 0.00 0.00 1.38", "Cu -1.70 0.98 -0.23"], "nearest_slab_atoms_ang": ["Ag 0.80 2.93 -2.33", "Ag -2.14 -2.16 -2.33", "Ag -0.67 0.39 -2.52", "Ag 2.30 0.42 -2.34", "Ag 0.79 -2.20 -2.34", "Ag -2.07 2.86 -2.18", "Ag -3.51 0.37 -2.18", "Ag 3.62 -2.09 -2.17"]}}, "lone_adatom": {"binding_against_the_free_atom_eV": {"r²SCAN+rVV10": 2.75, "RPBE": 1.95, "PBEsol": 2.75}, "in_r²SCAN+rVV10": {"each_atom's_nearest_in_the_slab_ang": ["Ag 2.52, Ag 2.52, Ag 2.52"], "heights_over_the_clean_slab's_highest_atom_but_H_ang": [1.85], "largest_move_of_a_slab_atom_but_H_ang": 0.04, "bader_charge_e": 0.05, "atoms'_Hirshfeld_moments_muB": [0.0], "moment_of_the_cell_muB": 0.0, "work_function_eV": 4.3}}, "free_atom's_unpaired_electrons": {"r²SCAN+rVV10": 1.0, "RPBE": 1.0, "PBEsol": 1.0}, "bulk_metal_cohesive_energy_eV": {"r²SCAN+rVV10": 4.14, "RPBE": 3.04, "PBEsol": 4.08}, "clean_slab_in_r²SCAN+rVV10": {"work_function_eV": 4.53}, "other_runs": "Those of the lone adatom, the clean slab and the other references are in this pair's record of two atoms, and each smaller cluster's in its own.", "run_times": ["search for a cluster's structures on the learned potential PET-MAD-S v1.6.0 (69 atoms): 537 s on 8 vCPUs (AMD EPYC).", "search for a cluster's structures on the learned potential PET-OMat-S v1.0.0 (69 atoms): 180 s on 8 vCPUs (AMD EPYC).", "r²SCAN+rVV10 points of a first look at a cluster (first steps chosen on PET-MAD-S v1.6.0, corrected to them), in the DFT code, 8 runs (69 atoms): 82 to 275 s each on 8 vCPUs (AMD EPYC, Intel Xeon).", "r²SCAN+rVV10 points of a first look at a cluster (first steps chosen on PET-OMat-S v1.0.0, corrected to them), in the DFT code, 8 runs (69 atoms): 93 to 199 s each on 8 vCPUs (AMD EPYC, Intel Xeon).", "r²SCAN+rVV10 points that relax a cluster, with the search for lower states (first steps chosen on PET-MAD-S v1.6.0, corrected to them), in the DFT code (69 atoms): 512 s on 16 vCPUs (AMD EPYC).", "r²SCAN+rVV10 points that relax a cluster, with the search for lower states (first steps chosen on PET-OMat-S v1.0.0, corrected to them), in the DFT code, 3 runs (69 atoms): 389 to 561 s each on 16 vCPUs (AMD EPYC, Intel Xeon).", "RPBE points that relax a cluster, with the search for lower states (first steps chosen on PET-OMat-S v1.0.0, corrected to them), in the DFT code, 2 runs (69 atoms): 276 to 483 s each on 16 vCPUs (AMD EPYC).", "PBEsol points that relax a cluster, with the search for lower states (first steps chosen on PET-OMat-S v1.0.0, corrected to them), in the DFT code, 2 runs (69 atoms): 308 to 504 s each on 16 vCPUs (Intel Xeon).", "r²SCAN+rVV10 single points of a cluster lifted off its slab, with the search for lower states, in the DFT code, 2 runs (5 atoms): 37 to 60 s each on 8 vCPUs (AMD EPYC)."]}